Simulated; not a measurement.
{"reaction": "GeCl4 + SiH3 → GeCl3 + SiH3Cl", "what": "Abstraction in the gas: SiH3 takes Cl from Ge.", "about": "One reaction of two uncharged molecules in the gas. The first is a precursor for atomic layer or chemical vapour deposition, a fragment of one or the product of its earlier exchanges, and the other a co-reactant, etchant, by-product or radical that it may meet. Such reactions run where doses overlap, and are only analogues of those on a surface. The reaction was listed by rule, so the same pair may react faster in another way, and its molecules may never have been made. Each is taken as a monomer, though some, such as BH3 and many of Al's, dimerise. Formulas show which atoms are joined, and no multiple bonds.", "method": {"program": "PySCF 2.15.1, in Gaussian basis sets with density fitting. Elements beyond Kr have scalar-relativistic core potentials, and lighter ones no relativity.", "search": "The learned potential OrbMol-v2 searched each molecule's shapes, conformers and spins. It sought the path from random guesses with the bonds half made, and by drawing the free molecules together, and followed each saddle down on both sides. Isomers of one complex are taken to interconvert freely.", "structures": "The lowest few forms of each molecule and the lowest path's saddles were relaxed in ωB97X-D3(BJ), in def2-TZVP with def2-SVP on C and H. So were that path's intermediates, and the reactants' complex and the deepest one where the potential binds them by over 34 kJ/mol, in one whole spin. That functional also gave the harmonic vibrations (by finite differences), the dipoles, the Mayer bond orders and the Hirshfeld charges, whose free atoms are spherical, spin-restricted Hartree–Fock ones.", "energies": "Single points on those structures in def2-TZVPD, with no counterpoise correction. ωB97M-V is the main method, and each molecule has the spin that is lowest in it. Open shells are unrestricted, and so is a singlet saddle, pair's complex or molecule with a partly filled d shell, where ωB97X-D3(BJ) finds that lower. Those states were tested for stability only in that functional, from which the others start. The d⁰ molecules of Cr, Ru and Os were tested too, unless a doubt says otherwise, but are taken as open shells only where all four functionals prefer that by 8 kJ/mol or more, since exact exchange favours it. Other singlet molecules are restricted and untested. r²SCAN has no exact exchange, and usually puts barriers too low. Spin–orbit coupling is left out, but for the levels of free O, OH and halogen atoms, which are from separate first-order PBE0 runs in our DFT code.", "CCSD(T)": "On restricted Hartree–Fock orbitals with a frozen core, in def2-TZVPP, plus MP2's change on going to def2-QZVPP. It isn't extrapolated to a complete basis. Transition metals' outer s and p shells, and the d shells of Ga to Br and In to I, are correlated in these valence bases with no counterpoise correction, which overbinds their saddles and complexes (by up to 26 kJ/mol, or 39%, in a few tests in MP2).", "thermal_terms": "Ideal gases at 1 bar, of rigid rotors with unscaled harmonic vibrations, each in one conformer. The entropy of modes under about 100 cm⁻¹ is damped by Grimme's formula. All the methods share these terms.", "rates": "Transition-state theory from the free reactants over each saddle, with Eckart's tunnelling. That is in series with their meeting, as hard spheres 5 Å across, and with the products' parting, by detailed balance with such a meeting (or for a single product, with its falling apart at kT/h). They're forward rates, in the limit of high pressure, with any complex in a steady state. An error of 10 kJ/mol changes one eightfold at 300 °C. The shared entropies' error can be tenfold too, and isn't in the spread."}, "known_errors": ["Against measurements on small molecules, ωB97M-V missed three of our five marks. Its reaction enthalpies are off by 7 kJ/mol on average (8%) in 27 cases with no transition metal, which passed, and by 20 (24%) in 14 with one, which missed. Its 16 rates of abstraction are off threefold on average, which passed. Its 12 other rates are off twentyfold, and their changes between like cases by 106%, which missed. The worst are its only two of transition metals: Ti(NMe2)4 with NH3 is ten million times too slow, for no known reason, and Fe(CO)4 with H2, which changes spin, 20,000 times too fast. Its 20 activation energies are off by 7 kJ/mol (42%), which missed. In that order CCSD(T), which lacks that Ti case, is off by 6%, 16%, elevenfold, eightfold and 21%. Four more cases have no calculated rate. Nearly all the rates are of silanes and germanes, and none is of Mo, W, Ru, Rh or Ir, nor of an exchange between centres, a silylation, an addition to an oxo or a transfer of O.", "In 47 random cases with a rate, most of them small, a separate search from other random starts gave one over ten times higher in 1 (2%), by 300,000 times, and over ten times lower in 2.", "DFT refines only the potential's lowest saddle for a stage, unless that fails. "], "molecules": {"GeCl4": {"spin": "singlet", "reacting_bonds": ["Ge–Cl 2.11 Å, order 1.12"], "charges_e": ["Ge +0.42"], "dipole_D": 0.0, "symmetry_number": 12}, "SiH3": {"spin": "doublet", "dipole_D": 0.01, "symmetry_number": 3}, "GeCl3": {"spin": "doublet", "dipole_D": 1.22, "symmetry_number": 3}, "SiH3Cl": {"spin": "singlet", "reacting_bonds": ["Si–Cl 2.05 Å, order 1.13"], "charges_e": ["Si +0.34"], "dipole_D": 1.34, "symmetry_number": 3}}, "reaction_enthalpy_at_298_K_kJ_mol": {"ωB97M-V": -80.8, "PW6B95-D3(BJ)": -81.8, "PBE0-D3(BJ)": -71.6, "r²SCAN-D4": -72.0, "CCSD(T)": -63.9, "range": "17.9 kJ/mol, 24% of their mean size", "signs": "agree"}, "of_which_zero_point_kJ_mol": 8.1, "reaction_entropy_at_298_K_J_mol_K": 21.2, "ωB97M-V_reaction_free_energy_at_1_bar_kJ_mol": {"100 °C": -88.7, "200 °C": -90.7, "300 °C": -92.6, "400 °C": -94.5}, "paths": [{"whole_spin": "doublet", "tries": 192, "path": "The lowest found. A lower one may exist.", "stages": [{"saddle_between": "the reactants' complex and the products' complex, by descents in DFT", "imaginary_mode_cm-1": "376i", "enthalpy_over_the_free_reactants_at_298_K_kJ_mol": {"ωB97M-V": 25.1, "PW6B95-D3(BJ)": 8.4, "PBE0-D3(BJ)": 8.2, "r²SCAN-D4": 3.9, "CCSD(T)": 34.2, "range": "30.3 kJ/mol, 190% of their mean size", "signs": "agree"}, "of_which_zero_point_kJ_mol": 2.3, "entropy_at_298_K_J_mol_K": -112.4, "parting": ["Ge–Cl 2.26 Å, order 0.81"], "forming": ["Si–Cl 2.56 Å, order 0.38"], "other_bonds_between_the_two": ["Ge–Si 4.82 Å, order 0.12"], "charge_on_the_first_reactants_atoms_e": -0.09, "spin_on_them": 0.43, "structure_Å": "Cl 0.00 0.00 0.00; Ge 1.19 0.68 -1.63; Cl 2.98 -0.45 -1.68; Cl 1.68 2.72 -1.30; Cl 0.05 0.45 -3.57; Si -1.23 0.19 -5.77; H -1.32 1.54 -6.37; H -0.46 -0.75 -6.61; H -2.57 -0.35 -5.41"}]}], "rates": {"°C": [100, 200, 300, 400], "log10_rate_constant_cm3_per_molecule_and_s": {"ωB97M-V": [-15.9, -15.1, -14.6, -14.2], "PW6B95-D3(BJ)": [-13.6, -13.3, -13.0, -12.9], "PBE0-D3(BJ)": [-13.5, -13.2, -13.0, -12.9], "r²SCAN-D4": [-12.9, -12.8, -12.6, -12.5], "CCSD(T)": [-17.2, -16.1, -15.4, -14.9], "range": [4.3, 3.3, 2.8, 2.4]}, "ωB97M-V_log10_chance_per_collision": [-6.5, -5.8, -5.3, -4.9], "ωB97M-V_limited_at_300_°C_by": "a saddle", "ωB97M-V_tunnelling_factor_at_the_highest_saddle": [1.1, 1.1, 1.0, 1.0]}, "run_times": ["search over shapes, conformers and spins, with the learned potential OrbMol-v2, 4 runs (4 to 5 atoms): 12 to 14 s each on 4 vCPUs (AMD EPYC).", "ωB97X-D3(BJ) relaxations and vibrations, and single points in four functionals, in PySCF, 2 runs (4 to 5 atoms): 176 to 189 s each on 8 vCPUs (AMD EPYC).", "ωB97X-D3(BJ) relaxations and vibrations, and single points in four functionals, in PySCF, 2 runs (4 to 5 atoms): 22 to 37 s each on 4 vCPUs (AMD EPYC).", "search for a reaction's path, with the learned potential OrbMol-v2, 2 runs (9 atoms): 133 to 259 s each on 16 vCPUs (AMD EPYC, Intel Xeon).", "ωB97X-D3(BJ) saddle search and vibrations, and single points in four functionals, in PySCF (9 atoms): 2,032 s on 8 vCPUs (Intel Xeon).", "CCSD(T) in a triple-zeta basis, and MP2 in that and a quadruple-zeta one, in PySCF (9 atoms): 4,527 s on 16 vCPUs (Intel Xeon).", "CCSD(T) in a triple-zeta basis, and MP2 in that and a quadruple-zeta one, in PySCF, 2 runs (4 to 5 atoms): 247 to 482 s each on 8 vCPUs (AMD EPYC).", "CCSD(T) in a triple-zeta basis, and MP2 in that and a quadruple-zeta one, in PySCF, 2 runs (4 to 5 atoms): 16 to 24 s each on 4 vCPUs (AMD EPYC)."]}